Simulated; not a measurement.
{"material": "P6₃mc ZnO(10-10) on I4₁/amd YVO₄(110)", "family": "junctions of semiconductors and insulators", "design": {"substrate": "YVO4", "film": "ZnO", "fit": 1}, "method": "One abrupt interface between two stoichiometric slabs in vacuum, at 0 K, with the film strained to the substrate. Indices are on the axes of each space group's standard setting. Each crystal was relaxed beforehand in r²SCAN+rVV10 in VASP. The learned potential PET-MAD ranked its faces and endings, and with D3 chose the arrangement, and but for magnetic metals and some other magnets set the film's thinning and inner displacements and each slab's far face, which DFT holds as they are. r²SCAN+rVV10 in our DFT code (PAW, 480 eV, dipole correction) relaxed up to 6 Å on each side of the interface, and the same atoms of each slab alone, for up to three pairs of endings. The values are those of the pair with the highest work of separation less the cost of its two cuts, which is the potential's less what the bare slabs gain in DFT. Band edges are those of the unstrained bulk crystals in HSE06, plus any spin–orbit shift from r²SCAN in VASP, lined up by the atoms' potentials in each slab's middle, and followed to the interface along any field there.", "check_against_measurements": {"summary": "The valence offsets were compared with published measurements on 103 pairs, whatever face was measured, and the conduction offsets on 40, many of them derived from measured gaps. They were 0.91 and 0.93 eV off (root mean square). Half of the valence offsets were within 0.38 eV, but 19 missed by over 1 eV, and the worst by 3.9 eV. Sorted afterwards, those with a face that is said to be made neutral by a partly filled plane, or with a warning of a field, did no better than predicting no change, and those with a gap of over 6 eV were about 1.2 eV off. The work and the dipole are unchecked. About a fifth of the library was added after this comparison: most of its magnets, ordered alloys and semimetals, every crystal of over 24 atoms, and those with Pr, Nd or a noble gas.", "properties": {"valence offset": {"bar": "missed, with a mean error in a change of 0.92 eV, against a bar of 0.35 and 1.76 for predicting no change", "least_change_taken_as_resolved": "0.95 eV"}, "conduction offset": {"bar": "missed, with a mean error in a change of 0.70 eV, against a bar of 0.35 and 1.42 for predicting no change", "least_change_taken_as_resolved": "0.95 eV"}}}, "known_limit": "Our DFT code often warns that a k-mesh, which is shifted off Γ, lacks the crystal's symmetry. For 107 bulk crystals with that warning, the HSE06 gaps were within 0.1 eV of VASP's. Its effect on the slabs is untested.", "warnings": ["Nothing tests how far the two crystals would react in time, or whether this interface could be grown. Other faces, endings or oxygen contents can give very different values."], "substrate": {"formula": "YVO4", "space_group": "I4_1/amd", "lattice_lengths_A": [7.104, 7.104, 6.284], "face": "(110)", "cells_in_the_ending": 1, "outer_planes_before_relaxing": "O₂, YV at 0.9 Å, O₂ at 1.9 Å, O₂ at 2.5 Å", "on_the_relaxed_bare_face": "each element's outermost atom lies at a depth of 0.0 Å for O, 0.9 Å for V and 1.1 Å for Y", "hse06_gap_eV": 4.45, "r2scan_rvv10_gap_without_spin_orbit_coupling_eV": 3.3, "spin_orbit_coupling_included": true, "bare_ionisation_energy_eV": 8.81, "bare_electron_affinity_eV": 4.35}, "film": {"formula": "ZnO", "space_group": "P6_3mc", "lattice_lengths_A": [3.232, 3.232, 5.202], "face": "(10-10)", "cells_in_the_ending": 1, "outer_planes_before_relaxing": "ZnO, ZnO at 0.9 Å, ZnO at 2.8 Å", "on_the_relaxed_bare_face": "each element's outermost atom lies at a depth of 0.0 Å for O and 0.3 Å for Zn", "note": "The lattice lengths are the unstrained crystal's, and the bare levels the strained film's.", "hse06_gap_eV": 2.52, "r2scan_rvv10_gap_without_spin_orbit_coupling_eV": 1.19, "spin_orbit_coupling_included": true, "bare_ionisation_energy_eV": 7.14, "bare_electron_affinity_eV": 4.62}, "fit": "2 cells of ZnO(10-10) on 1 of YVO₄(110), with [1-213] along [1-1-1], in 31.6 Å² and 112 atoms; the film is strained by −2.8% and −3.4% in the plane and +3.6% along its normal", "values": {"valence_offset_eV": 1.05, "conduction_offset_eV": -0.88, "work_of_separation_J_per_m2": 1.04, "shortest_distance_across_A": 2.06, "interface_dipole_eV": -0.61, "alignment": "straddling (type I), with the lower conduction edge in ZnO and the higher valence edge in ZnO"}, "standard_errors": {}, "definitions": {"valence_offset_eV": "The film's valence edge less the substrate's.", "conduction_offset_eV": "The film's conduction edge less the substrate's.", "work_of_separation_J_per_m2": "The energy to part the interface into two relaxed slabs, with the film still strained.", "shortest_distance_across_A": "The shortest distance between an atom of the substrate and one of the film.", "interface_dipole_eV": "How far joining raises the film's levels against the substrate's, from where a common vacuum level puts them."}, "search": ["the learned potential PET-MAD, with D3's dispersion, relaxed 32 placings, and has a work of separation of 1.03 J/m² for this one", "YVO₄ ends, before relaxing and in one cell of its face, in O₂, YV at 0.9 Å, O₂ at 1.9 Å, O₂ at 2.5 Å", "ZnO ends, before relaxing and in one cell of its face, in ZnO, ZnO at 0.9 Å, ZnO at 2.8 Å"], "other_endings": [], "bonding": "shortest distance across 2.06 Å (O–V, the film's atom first); contacts within 1.17 times their covalent radii and 0.7 Å of both atoms' shortest: O–V 3.2 per nm² at 2.06 Å, Zn–O 6.3 per nm² at 2.07–2.09 Å, O–Y 3.2 per nm² at 2.24 Å", "structure": {"cell_A": [[5.925, 0.0, 0.0], [-2.593, 5.327, 0.0], [0.0, 0.0, 56.0]], "symbols": "O O Y V O O O O Y V O O O O Y V O O O O Y V O O O O Y V O O O O Y V O O O O Y V O O O O Y V O O Zn O Zn O Zn O Zn O Zn O Zn O Zn O Zn O Zn O Zn O Zn O Zn O Zn O Zn O Zn O Zn O Zn O Zn O Zn O Zn O Zn O Zn O Zn O Zn O Zn O Zn O Zn O Zn O Zn O Zn O Zn O Zn O", "substrate_atoms": 48, "positions_from_the_learned_potential_A": [[4.62, 1.21, 7.02], [-1.27, 4.11, 7.01], [2.96, 0.0, 8.12], [4.63, 2.66, 7.89], [3.19, 2.3, 8.84], [0.13, 3.03, 8.85], [1.38, 0.42, 9.61], [1.95, 4.91, 9.61], [1.67, 2.66, 10.47], [-0.0, 0.0, 10.52], [-0.2, 1.41, 11.44], [3.53, 3.91, 11.44], [0.57, 3.91, 12.09], [2.76, 1.41, 12.09], [-1.3, 2.66, 13.02], [2.96, 0.0, 13.02], [-1.0, 4.89, 13.95], [4.33, 0.44, 13.95], [3.03, 3.1, 14.61], [0.3, 2.23, 14.61], [-0.0, 0.0, 15.54], [1.67, 2.66, 15.54], [1.46, 4.08, 16.46], [1.87, 1.24, 16.46], [4.84, 1.24, 17.12], [-1.5, 4.08, 17.12], [2.96, 0.0, 18.05], [-1.3, 2.66, 18.05], [3.26, 2.23, 18.98], [0.07, 3.1, 18.98], [1.37, 0.44, 19.63], [1.96, 4.89, 19.63], [1.67, 2.66, 20.56], [0.0, 0.0, 20.56], [-0.2, 1.41, 21.5], [3.54, 3.9, 21.48], [0.61, 3.89, 22.18], [2.75, 1.41, 22.14], [4.61, 2.66, 23.11], [0.36, 5.32, 23.06], [-1.05, 4.84, 23.9], [4.32, 0.49, 23.96], [3.02, 3.16, 24.79], [0.19, 2.24, 24.92], [-2.57, 5.32, 25.45], [1.66, 2.67, 25.76], [1.23, 4.31, 26.29], [2.15, 1.01, 26.08], [5.6, 0.15, 48.65], [-0.19, 3.77, 48.99], [4.46, 2.71, 48.04], [2.81, 3.74, 47.89], [2.32, 4.05, 46.01], [-1.0, 2.42, 46.09], [-0.61, 4.03, 45.06], [-2.28, 5.07, 45.02], [5.76, 0.04, 43.17], [-0.17, 3.75, 43.17], [4.46, 2.7, 42.15], [2.79, 3.75, 42.14], [2.33, 4.03, 40.27], [-1.0, 2.41, 40.27], [-0.63, 4.03, 39.25], [-2.3, 5.08, 39.24], [5.76, 0.04, 37.36], [-0.17, 3.75, 37.37], [4.46, 2.7, 36.34], [2.79, 3.75, 36.34], [2.33, 4.03, 34.46], [-1.0, 2.41, 34.47], [-0.63, 4.03, 33.44], [-2.3, 5.08, 33.43], [5.73, 0.04, 31.58], [-0.18, 3.74, 31.57], [2.74, 0.09, 30.66], [1.07, 1.12, 30.55], [2.39, 4.17, 28.73], [-1.02, 2.41, 28.48], [-0.35, 4.1, 27.61], [-2.15, 4.99, 27.64], [1.34, 2.81, 48.65], [4.07, 1.11, 48.99], [2.79, 0.05, 48.04], [1.15, 1.08, 47.89], [0.66, 1.38, 46.01], [0.67, 5.08, 46.09], [3.64, 1.36, 45.06], [1.98, 2.41, 45.02], [1.5, 2.7, 43.17], [4.09, 1.08, 43.17], [2.79, 0.04, 42.15], [1.13, 1.09, 42.14], [0.67, 1.37, 40.27], [0.66, 5.08, 40.27], [3.63, 1.37, 39.25], [1.96, 2.42, 39.24], [1.5, 2.7, 37.36], [4.09, 1.08, 37.37], [2.79, 0.04, 36.34], [1.13, 1.09, 36.34], [0.67, 1.37, 34.46], [0.66, 5.08, 34.47], [3.63, 1.37, 33.44], [1.96, 2.42, 33.43], [1.51, 2.73, 31.56], [4.1, 1.13, 31.57], [4.51, 2.69, 30.44], [2.85, 3.74, 30.57], [0.62, 1.31, 28.67], [0.71, 5.18, 28.85], [3.41, 1.39, 27.7], [1.85, 2.56, 27.84]], "relaxed_positions_A": [[4.62, 1.21, 7.02], [-1.27, 4.11, 7.01], [2.96, 0.0, 8.12], [4.63, 2.66, 7.89], [3.19, 2.3, 8.84], [0.13, 3.03, 8.85], [1.38, 0.42, 9.61], [1.95, 4.91, 9.61], [1.67, 2.66, 10.47], [-0.0, 0.0, 10.52], [-0.2, 1.41, 11.44], [3.53, 3.91, 11.44], [0.57, 3.91, 12.09], [2.76, 1.41, 12.09], [-1.3, 2.66, 13.02], [2.96, 0.0, 13.02], [-1.0, 4.89, 13.95], [4.33, 0.44, 13.95], [3.03, 3.1, 14.61], [0.3, 2.23, 14.61], [0.0, 0.0, 15.54], [1.67, 2.66, 15.54], [1.46, 4.08, 16.46], [1.87, 1.24, 16.46], [4.84, 1.24, 17.12], [-1.5, 4.08, 17.12], [2.96, 0.0, 18.05], [-1.3, 2.66, 18.05], [3.26, 2.23, 18.98], [0.07, 3.1, 18.98], [1.37, 0.44, 19.63], [1.96, 4.89, 19.63], [1.67, 2.66, 20.56], [0.0, 0.0, 20.56], [-0.21, 1.41, 21.5], [3.55, 3.9, 21.48], [0.62, 3.9, 22.17], [2.74, 1.41, 22.14], [4.62, 2.66, 23.11], [0.37, 5.33, 23.06], [-1.04, 4.84, 23.89], [4.33, 0.49, 23.94], [3.03, 3.16, 24.79], [0.19, 2.24, 24.92], [-2.57, 5.33, 25.45], [1.67, 2.68, 25.77], [1.25, 4.33, 26.28], [2.17, 1.01, 26.06], [5.59, 0.16, 48.64], [-0.2, 3.78, 48.98], [4.46, 2.73, 48.03], [2.81, 3.76, 47.89], [2.32, 4.06, 46.0], [-1.0, 2.43, 46.08], [-0.62, 4.04, 45.06], [-2.28, 5.09, 45.01], [5.76, 0.05, 43.16], [-0.17, 3.76, 43.17], [4.46, 2.72, 42.14], [2.79, 3.76, 42.13], [2.33, 4.05, 40.26], [-1.0, 2.43, 40.27], [-0.63, 4.05, 39.24], [-2.3, 5.09, 39.23], [5.76, 0.05, 37.36], [-0.17, 3.76, 37.36], [4.46, 2.72, 36.34], [2.79, 3.76, 36.33], [2.33, 4.05, 34.46], [-1.0, 2.43, 34.46], [-0.63, 4.05, 33.44], [-2.3, 5.09, 33.43], [5.73, 0.04, 31.57], [-0.19, 3.73, 31.56], [2.73, 0.1, 30.66], [1.06, 1.12, 30.54], [2.38, 4.18, 28.71], [-1.02, 2.39, 28.45], [-0.35, 4.09, 27.61], [-2.14, 4.98, 27.62], [1.34, 2.83, 48.64], [4.06, 1.12, 48.98], [2.79, 0.06, 48.03], [1.14, 1.09, 47.89], [0.66, 1.4, 46.0], [0.67, 5.09, 46.08], [3.64, 1.38, 45.06], [1.98, 2.42, 45.01], [1.5, 2.72, 43.16], [4.09, 1.1, 43.17], [2.79, 0.05, 42.14], [1.13, 1.1, 42.13], [0.66, 1.38, 40.26], [0.66, 5.09, 40.27], [3.62, 1.38, 39.24], [1.96, 2.43, 39.23], [1.5, 2.72, 37.36], [4.09, 1.1, 37.36], [2.79, 0.05, 36.34], [1.13, 1.1, 36.33], [0.66, 1.38, 34.46], [0.66, 5.09, 34.46], [3.62, 1.38, 33.44], [1.96, 2.43, 33.43], [1.51, 2.74, 31.55], [4.1, 1.13, 31.56], [4.5, 2.69, 30.42], [2.85, 3.74, 30.55], [0.63, 1.3, 28.66], [0.7, 5.18, 28.84], [3.4, 1.38, 27.67], [1.84, 2.56, 27.81]], "largest_force_eV_per_A": 0.069}, "run_times": ["structure search with the learned potential PET-MAD and D3 (112 atoms): 155 s on 16 vCPUs (Intel Xeon).", "r²SCAN+rVV10 potentials and edges of a bulk crystal in our DFT code, 2 runs (4 to 12 atoms): 4 to 9 s each on 16 vCPUs (AMD EPYC).", "HSE06 band edges of a bulk crystal in our DFT code, 2 runs (4 to 12 atoms): 13 to 21 s each on 16 vCPUs (Intel Xeon).", "r²SCAN+rVV10 relaxation of a slab in our DFT code, 3 runs (48 to 112 atoms): 40 to 144 s each on 16 vCPUs (AMD EPYC, Intel Xeon).", "r²SCAN+rVV10 single point of a slab in our DFT code, 3 runs (48 to 112 atoms): 16 to 115 s each on 16 vCPUs (AMD EPYC)."]}